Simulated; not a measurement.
{"series": "Thermal ALD on Co(0001) from CoCp2", "what_changes": "the co-reactant", "about": "These values are gathered from the members' own records, and the series may have further members that aren't given here. A pair of members is compared in the methods that have both. The methods disagree on it if two put it in opposite orders, each by more than any stated margin, and it's otherwise too close to tell if one is within that margin. Signs are counted likewise. A percentage is null where the mean size is within the margin. Agreement between methods doesn't show that they're right.", "quantities": [{"quantity": "the lowest temperature at which the film grows, limited or not, in K", "methods_and_checks": ["Our own mean-field simulations of thermal ALD on one face of the film, every 25 °C from 50 to 650 °C, with rate constants from plane-wave DFT: rev-vdW-DF2's structures and vibrations, and each functional's single points. Doses are 10 Pa of the precursor for 2 s and 100 Pa of each co-reactant for 10 s. optB88-vdW is close kin to rev-vdW-DF2, and RPBE has no dispersion, which can give a molecule a false barrier to landing. The model has only the film's own surface and buries free carbon only where a quantity says so, so it can miss the decomposition that ends a real window. It assumes that by-products never return, so that an uphill cycle can run, that a dose of Si or B limits itself, and that just one layer of a compound film can react in a cycle, and mixes freely. It also assumes that H and a co-reactant's own species don't crowd the precursor's, though in DFT's layers they do. Many windows rest on that, so a note gives rev-vdW-DF2's value with shared crowding where it differs. Each cycle has its own list of steps, whose choice can change a carbon-bearing precursor's growth hundreds of times, and decide whether there is any. A full layer can jam, since a step's products need their whole size in it, which can give a false lack of growth. Growth can be very sensitive to those sizes: making one residue 7% smaller cut one cycle's a hundredfold, and giving fragments that differ only in H their own sizes, in place of one, moved some onsets by over 200 K, in several functionals alike. Growth counts as the film's where it's near its composition, the precursor doesn't go on depositing with its residues, and no one foreign solid stays favoured, with over one atom a nm² of its foreign elements on the face, through all the doses (in unlimited growth, the precursor's) of the last cycle, or of most of the last ones where they swing. One usually is after some dose, so a real film may be impure. Growth doesn't count as self-limited where a longer dose of the precursor, or of a co-reactant with Al or Zn, was found to raise the deposit steeply, to several layers. All four functionals put every checked deposition from a halide, a carbonyl or RuO4 too far uphill, by about half of its enthalpy's mean size, so a lack of growth, or etching, may be false even where they agree. This model missed our pass mark against published processes (70% of each outcome right, and temperatures within 50 K, better than guessing their median and 75% in order). So did an earlier version, whose cases guided its changes. It ran at its own doses, on flat faces, and is fitted to no case, but wasn't built blind to any. Growth counted, self-limited or not, at any temperature that the paper tried, unless one foreign solid stayed favoured. The figures are rev-vdW-DF2's. Its new cases are too few for a pass. Of 6 processes that grew the metal, it grew it in 3, but all of those are just old cases with one more dose. In 6 that grew an oxide or a nitride, it grew no metal, but nothing else either. For 7 precursors, its temperatures of decomposition were a mean 219 K from the published ones (42% of the absolute temperature; +162 K with its sign), or 120 K (23%; +40 K) if their carbon can become graphite, against 85 K for guessing their median. Many of the published ones are only upper bounds, and one is disputed. On the old cases, which are no test of the changes, it grew the metal in 19 of the 24 that did (RPBE in 4, and rev-vdW-DF2 in 2 if every adsorbate crowds every other), and wrongly in 3 of the 11 that didn't. It was off by 78 K (16%; +58 K) in 18 lowest reported temperatures of growth, against 47 K for guessing, and by 267 K (50%; +255 K) in 8 of decomposition, or 126 K (24%; +37 K) with graphite, against 86 K. Temperatures outside 50 to 650 °C count as those ends, and without graphite 9 of the 15 precursors didn't decompose below 650 °C. Most of the processes that grew the metal burn the ligands of Ru, Rh or Ir, and none confirms the model's growth from a chloride, or of a silicide or an aluminide. The model also missed our pass mark on published processes for Co, Cu, Ni, Pt, W and four nitrides, with no silicide or aluminide among them. They were listed beforehand, but the model was then changed after runs on closely related cycles, and a few weren't calculated. In rev-vdW-DF2 it grew the metal in 13 of 15 that did (7 if every adsorbate crowds every other, and 4 in RPBE), though two of those were only a Cu precursor's own decomposition. The count stayed at 13 until more of nitrogen's steps were added, which made it 14, but that came after these results had been seen, so the gain is no test. It grew the metal in just 2 of 12 more that had been set aside as poorer tests. It grew a conducting nitride in 2 of 10 that did, and only from 450 °C. Of 28 that gave an oxide, another nitride or nothing, it wrongly grew the conductor in 11 (4 with that crowding), and nothing in 14. With O₂ or O₃ as the only co-reactant, all 12 processes of Co, Cu, Ni and W really gave oxides, but it gave the metal in 7. It was off by a mean 122 K (23% of the absolute temperature; +89 K with its sign) in 11 lowest reported temperatures of growth, most of all on the nitrides, against 79 K for guessing their median. In 11 temperatures of decomposition, many only bounds and none on Cu or Ni, it was off by 264 K (51%; +264 K), or 135 K (26%; +84 K) with graphite, against 66 K. Those figures count as 650 °C the 2 that didn't grow below that, and the 7 that didn't decompose (1 with graphite)."], "members": [{"member": "(CH3)2NNH2", "note": "None up to 923 K in rev-vdW-DF2, r²SCAN+rVV10, optB88-vdW and RPBE. The precursor's carbon has no sink in the model's main runs, so any that stays shuts the face, and limits the growth by assumption. A lack of deposition by the precursor alone, or a window's upper end, is therefore no sign that it's stable. In the other limit, if its carbon can also become graphite with no barrier, which may be too easy, the precursor alone first goes on depositing at 200 °C in rev-vdW-DF2. Only bare C atoms and chains become graphite, so any other fragments can jam the face, and delay that by over 100 K. Near or below the simulated amounts of C*, DFT's layers rebuild the face or react, so their saturation is unsure, and a real face may go on reacting."}, {"member": "(CH3)3CNH2", "note": "None up to 923 K in rev-vdW-DF2, r²SCAN+rVV10, optB88-vdW and RPBE. The precursor's carbon has no sink in the model's main runs, so any that stays shuts the face, and limits the growth by assumption. A lack of deposition by the precursor alone, or a window's upper end, is therefore no sign that it's stable. In the other limit, if its carbon can also become graphite with no barrier, which may be too easy, the precursor alone first goes on depositing at 200 °C in rev-vdW-DF2. Only bare C atoms and chains become graphite, so any other fragments can jam the face, and delay that by over 100 K. Near or below the simulated amounts of C*, DFT's layers rebuild the face or react, so their saturation is unsure, and a real face may go on reacting."}, {"member": "CH3CH(CH3)OH", "note": "None up to 923 K in rev-vdW-DF2, r²SCAN+rVV10, optB88-vdW and RPBE. With no Hubbard U, rev-vdW-DF2 forms CoO from its elements with a static energy of -1.58 eV, 32% less in size than r²SCAN+rVV10's -2.33, so it may miss an oxide. The precursor's carbon has no sink in the model's main runs, so any that stays shuts the face, and limits the growth by assumption. A lack of deposition by the precursor alone, or a window's upper end, is therefore no sign that it's stable. In the other limit, if its carbon can also become graphite with no barrier, which may be too easy, the precursor alone first goes on depositing at 200 °C in rev-vdW-DF2. Only bare C atoms and chains become graphite, so any other fragments can jam the face, and delay that by over 100 K. Near or below the simulated amounts of C*, DFT's layers rebuild the face or react, so their saturation is unsure, and a real face may go on reacting."}, {"member": "CH3CH2I and then H2", "note": "None up to 923 K in RPBE. With shared crowding, 573 K. The cycles already deposit from 473 K in rev-vdW-DF2 (solid C), 373 K in r²SCAN+rVV10 (solid C) and 523 K in optB88-vdW (solid C), and only the favouring of that solid keeps this from counting. How much of it would form wasn't calculated. At 375 °C rev-vdW-DF2 favours solid C after CoCp2, by 1.12 eV an atom; and C after CH3CH2I, by 1.17 eV an atom. The model keeps such atoms on top, for another dose to remove, so a real film may be less pure, or that solid. The precursor's carbon has no sink in the model's main runs, so any that stays shuts the face, and limits the growth by assumption. A lack of deposition by the precursor alone, or a window's upper end, is therefore no sign that it's stable. In the other limit, if its carbon can also become graphite with no barrier, which may be too easy, the precursor alone first goes on depositing at 200 °C in rev-vdW-DF2. Only bare C atoms and chains become graphite, so any other fragments can jam the face, and delay that by over 100 K. Up to 400 °C the film is etched as CoI2 in only some functionals (375 to 400 °C in RPBE), so that may be their error. Near or below the simulated amounts of C*, DFT's layers rebuild the face or react, so their saturation is unsure, and a real face may go on reacting.", "rev-vdW-DF2": 598.0, "r²SCAN+rVV10": 423.0, "optB88-vdW": 623.0}, {"member": "CH3CH2OH", "note": "None up to 923 K in rev-vdW-DF2, r²SCAN+rVV10, optB88-vdW and RPBE. The cycles already deposit from 923 K in r²SCAN+rVV10 (solid C), and only the favouring of that solid keeps this from counting. How much of it would form wasn't calculated. With no Hubbard U, rev-vdW-DF2 forms CoO from its elements with a static energy of -1.58 eV, 32% less in size than r²SCAN+rVV10's -2.33, so it may miss an oxide. The precursor's carbon has no sink in the model's main runs, so any that stays shuts the face, and limits the growth by assumption. A lack of deposition by the precursor alone, or a window's upper end, is therefore no sign that it's stable. In the other limit, if its carbon can also become graphite with no barrier, which may be too easy, the precursor alone first goes on depositing at 200 °C in rev-vdW-DF2. Only bare C atoms and chains become graphite, so any other fragments can jam the face, and delay that by over 100 K. Near or below the simulated amounts of C*, DFT's layers rebuild the face or react, so their saturation is unsure, and a real face may go on reacting."}, {"member": "CH3OH", "note": "None up to 923 K in rev-vdW-DF2, r²SCAN+rVV10, optB88-vdW and RPBE. With no Hubbard U, rev-vdW-DF2 forms CoO from its elements with a static energy of -1.58 eV, 32% less in size than r²SCAN+rVV10's -2.33, so it may miss an oxide. The precursor's carbon has no sink in the model's main runs, so any that stays shuts the face, and limits the growth by assumption. A lack of deposition by the precursor alone, or a window's upper end, is therefore no sign that it's stable. In the other limit, if its carbon can also become graphite with no barrier, which may be too easy, the precursor alone first goes on depositing at 200 °C in rev-vdW-DF2. Only bare C atoms and chains become graphite, so any other fragments can jam the face, and delay that by over 100 K. Near or below the simulated amounts of C*, DFT's layers rebuild the face or react, so their saturation is unsure, and a real face may go on reacting."}, {"member": "H2", "note": "None up to 923 K in RPBE. With shared crowding, 573 K. The cycles already deposit from 473 K in rev-vdW-DF2 (solid C), 373 K in r²SCAN+rVV10 (solid C) and 498 K in optB88-vdW (solid C), and only the favouring of that solid keeps this from counting. How much of it would form wasn't calculated. At 375 °C rev-vdW-DF2 favours solid C after CoCp2, by 1.12 eV an atom. The model keeps such atoms on top, for another dose to remove, so a real film may be less pure, or that solid. The precursor's carbon has no sink in the model's main runs, so any that stays shuts the face, and limits the growth by assumption. A lack of deposition by the precursor alone, or a window's upper end, is therefore no sign that it's stable. In the other limit, if its carbon can also become graphite with no barrier, which may be too easy, the precursor alone first goes on depositing at 200 °C in rev-vdW-DF2. Only bare C atoms and chains become graphite, so any other fragments can jam the face, and delay that by over 100 K. Near or below the simulated amounts of C*, DFT's layers rebuild the face or react, so their saturation is unsure, and a real face may go on reacting.", "rev-vdW-DF2": 598.0, "r²SCAN+rVV10": 423.0, "optB88-vdW": 623.0}, {"member": "H2O", "note": "None up to 923 K in RPBE. With shared crowding, none. The cycles already deposit from 498 K in rev-vdW-DF2 (solid C), 548 K in r²SCAN+rVV10 (solid C) and 523 K in optB88-vdW (solid C), and only the favouring of that solid keeps this from counting. How much of it would form wasn't calculated. At 350 °C rev-vdW-DF2 favours solid C after CoCp2, by 0.90 eV an atom; and Co3O4 after H2O, by 0.29 eV an atom. The model keeps such atoms on top, for another dose to remove, so a real film may be less pure, or that solid. With no Hubbard U, rev-vdW-DF2 forms CoO from its elements with a static energy of -1.58 eV, 32% less in size than r²SCAN+rVV10's -2.33, so it may miss an oxide. The precursor's carbon has no sink in the model's main runs, so any that stays shuts the face, and limits the growth by assumption. A lack of deposition by the precursor alone, or a window's upper end, is therefore no sign that it's stable. In the other limit, if its carbon can also become graphite with no barrier, which may be too easy, the precursor alone first goes on depositing at 200 °C in rev-vdW-DF2. Only bare C atoms and chains become graphite, so any other fragments can jam the face, and delay that by over 100 K.", "rev-vdW-DF2": 548.0, "r²SCAN+rVV10": 648.0, "optB88-vdW": 598.0}, {"member": "H2O2", "note": "None up to 923 K in RPBE. With shared crowding, none. The cycles already deposit from 498 K in rev-vdW-DF2 (solid C), 548 K in r²SCAN+rVV10 (solid C) and 523 K in optB88-vdW (solid C), and only the favouring of that solid keeps this from counting. How much of it would form wasn't calculated. At 350 °C rev-vdW-DF2 favours solid C after CoCp2, by 0.90 eV an atom; and Co3O4 after H2O2, by 0.19 eV an atom. The model keeps such atoms on top, for another dose to remove, so a real film may be less pure, or that solid. With no Hubbard U, rev-vdW-DF2 forms CoO from its elements with a static energy of -1.58 eV, 32% less in size than r²SCAN+rVV10's -2.33, so it may miss an oxide. The precursor's carbon has no sink in the model's main runs, so any that stays shuts the face, and limits the growth by assumption. A lack of deposition by the precursor alone, or a window's upper end, is therefore no sign that it's stable. In the other limit, if its carbon can also become graphite with no barrier, which may be too easy, the precursor alone first goes on depositing at 200 °C in rev-vdW-DF2. Only bare C atoms and chains become graphite, so any other fragments can jam the face, and delay that by over 100 K.", "rev-vdW-DF2": 548.0, "r²SCAN+rVV10": 648.0, "optB88-vdW": 598.0}, {"member": "HCHO", "note": "None up to 923 K in rev-vdW-DF2, r²SCAN+rVV10, optB88-vdW and RPBE. The cycles already deposit from 698 K in rev-vdW-DF2 (solid C), 748 K in r²SCAN+rVV10 (solid C) and 698 K in optB88-vdW (solid C), and only the favouring of that solid keeps this from counting. How much of it would form wasn't calculated. With no Hubbard U, rev-vdW-DF2 forms CoO from its elements with a static energy of -1.58 eV, 32% less in size than r²SCAN+rVV10's -2.33, so it may miss an oxide. The precursor's carbon has no sink in the model's main runs, so any that stays shuts the face, and limits the growth by assumption. A lack of deposition by the precursor alone, or a window's upper end, is therefore no sign that it's stable. In the other limit, if its carbon can also become graphite with no barrier, which may be too easy, the precursor alone first goes on depositing at 200 °C in rev-vdW-DF2. Only bare C atoms and chains become graphite, so any other fragments can jam the face, and delay that by over 100 K. Near or below the simulated amounts of C*, DFT's layers rebuild the face or react, so their saturation is unsure, and a real face may go on reacting."}, {"member": "HCOOH", "note": "None up to 923 K in RPBE. With shared crowding, 698 K. The cycles already deposit from 573 K in rev-vdW-DF2 (solid C), 398 K in r²SCAN+rVV10 (solid C) and 598 K in optB88-vdW (solid C), and only the favouring of that solid keeps this from counting. How much of it would form wasn't calculated. At 375 °C rev-vdW-DF2 favours solid C after CoCp2, by 1.08 eV an atom. The model keeps such atoms on top, for another dose to remove, so a real film may be less pure, or that solid. With no Hubbard U, rev-vdW-DF2 forms CoO from its elements with a static energy of -1.58 eV, 32% less in size than r²SCAN+rVV10's -2.33, so it may miss an oxide. The precursor's carbon has no sink in the model's main runs, so any that stays shuts the face, and limits the growth by assumption. A lack of deposition by the precursor alone, or a window's upper end, is therefore no sign that it's stable. In the other limit, if its carbon can also become graphite with no barrier, which may be too easy, the precursor alone first goes on depositing at 200 °C in rev-vdW-DF2. Only bare C atoms and chains become graphite, so any other fragments can jam the face, and delay that by over 100 K. At 325 °C in optB88-vdW the cycles don't settle, but swing, and their mean is given. Such swings need the model's uniform layer, and may not be real. Near or below the simulated amounts of C*, DFT's layers rebuild the face or react, so their saturation is unsure, and a real face may go on reacting.", "rev-vdW-DF2": 598.0, "r²SCAN+rVV10": 723.0, "optB88-vdW": 623.0}, {"member": "HI and then H2", "note": "None up to 923 K in RPBE. With shared crowding, 623 K. The cycles already deposit from 473 K in rev-vdW-DF2 (solid C), 373 K in r²SCAN+rVV10 (solid C) and 523 K in optB88-vdW (solid C), and only the favouring of that solid keeps this from counting. How much of it would form wasn't calculated. At 375 °C rev-vdW-DF2 favours solid C after CoCp2, by 1.12 eV an atom; and C after HI, by 0.79 eV an atom. The model keeps such atoms on top, for another dose to remove, so a real film may be less pure, or that solid. The precursor's carbon has no sink in the model's main runs, so any that stays shuts the face, and limits the growth by assumption. A lack of deposition by the precursor alone, or a window's upper end, is therefore no sign that it's stable. In the other limit, if its carbon can also become graphite with no barrier, which may be too easy, the precursor alone first goes on depositing at 200 °C in rev-vdW-DF2. Only bare C atoms and chains become graphite, so any other fragments can jam the face, and delay that by over 100 K. Up to 400 °C the film is etched as CoI2 in only some functionals (350 to 400 °C in r²SCAN+rVV10; 250 to 400 °C in RPBE), so that may be their error. Near or below the simulated amounts of C*, DFT's layers rebuild the face or react, so their saturation is unsure, and a real face may go on reacting.", "rev-vdW-DF2": 598.0, "r²SCAN+rVV10": 423.0, "optB88-vdW": 623.0}, {"member": "N2O", "note": "None up to 923 K in RPBE. With shared crowding, none. The cycles already deposit from 498 K in rev-vdW-DF2 (solid C), 523 K in r²SCAN+rVV10 (solid C) and 523 K in optB88-vdW (solid C), and only the favouring of that solid keeps this from counting. How much of it would form wasn't calculated. At 350 °C rev-vdW-DF2 favours solid C after CoCp2, by 0.90 eV an atom; and Co3O4 after N2O, by 0.19 eV an atom. The model keeps such atoms on top, for another dose to remove, so a real film may be less pure, or that solid. With no Hubbard U, rev-vdW-DF2 forms CoO from its elements with a static energy of -1.58 eV, 32% less in size than r²SCAN+rVV10's -2.33, so it may miss an oxide. The precursor's carbon has no sink in the model's main runs, so any that stays shuts the face, and limits the growth by assumption. A lack of deposition by the precursor alone, or a window's upper end, is therefore no sign that it's stable. In the other limit, if its carbon can also become graphite with no barrier, which may be too easy, the precursor alone first goes on depositing at 200 °C in rev-vdW-DF2. Only bare C atoms and chains become graphite, so any other fragments can jam the face, and delay that by over 100 K. Near or below the simulated amounts of C*, DFT's layers rebuild the face or react, so their saturation is unsure, and a real face may go on reacting.", "rev-vdW-DF2": 548.0, "r²SCAN+rVV10": 648.0, "optB88-vdW": 598.0}, {"member": "NH3", "note": "None up to 923 K in RPBE. With shared crowding, 923 K. The cycles already deposit from 573 K in rev-vdW-DF2 (solid C), 648 K in r²SCAN+rVV10 (solid C) and 573 K in optB88-vdW (solid C), and only the favouring of that solid keeps this from counting. How much of it would form wasn't calculated. The precursor's carbon has no sink in the model's main runs, so any that stays shuts the face, and limits the growth by assumption. A lack of deposition by the precursor alone, or a window's upper end, is therefore no sign that it's stable. In the other limit, if its carbon can also become graphite with no barrier, which may be too easy, the precursor alone first goes on depositing at 200 °C in rev-vdW-DF2. Only bare C atoms and chains become graphite, so any other fragments can jam the face, and delay that by over 100 K. Near or below the simulated amounts of C*, DFT's layers rebuild the face or react, so their saturation is unsure, and a real face may go on reacting.", "rev-vdW-DF2": 723.0, "r²SCAN+rVV10": 698.0, "optB88-vdW": 648.0}, {"member": "NH3 and then H2", "note": "None up to 923 K in RPBE. With shared crowding, 573 K. The cycles already deposit from 473 K in rev-vdW-DF2 (solid C), 373 K in r²SCAN+rVV10 (solid C) and 498 K in optB88-vdW (solid C), and only the favouring of that solid keeps this from counting. How much of it would form wasn't calculated. At 375 °C rev-vdW-DF2 favours solid C after CoCp2, by 1.12 eV an atom; and C after NH3, by 0.12 eV an atom. The model keeps such atoms on top, for another dose to remove, so a real film may be less pure, or that solid. The precursor's carbon has no sink in the model's main runs, so any that stays shuts the face, and limits the growth by assumption. A lack of deposition by the precursor alone, or a window's upper end, is therefore no sign that it's stable. In the other limit, if its carbon can also become graphite with no barrier, which may be too easy, the precursor alone first goes on depositing at 200 °C in rev-vdW-DF2. Only bare C atoms and chains become graphite, so any other fragments can jam the face, and delay that by over 100 K. Near or below the simulated amounts of C*, DFT's layers rebuild the face or react, so their saturation is unsure, and a real face may go on reacting.", "rev-vdW-DF2": 598.0, "r²SCAN+rVV10": 423.0, "optB88-vdW": 623.0}, {"member": "O2", "note": "None up to 923 K in RPBE. With shared crowding, none. The cycles already deposit from 498 K in rev-vdW-DF2 (solid Co3O4), 523 K in r²SCAN+rVV10 (solid Co3O4) and 523 K in optB88-vdW (solid Co3O4), and only the favouring of that solid keeps this from counting. How much of it would form wasn't calculated. At 350 °C rev-vdW-DF2 favours solid C after CoCp2, by 0.90 eV an atom; and Co3O4 after O2, by 0.69 eV an atom. The model keeps such atoms on top, for another dose to remove, so a real film may be less pure, or that solid. With O2 or O3 alone, all 12 checked published processes of Co, Cu, Ni and W gave oxides, which can't grow in these cycles, so the growth of metallic Co is probably false. With no Hubbard U, rev-vdW-DF2 forms CoO from its elements with a static energy of -1.58 eV, 32% less in size than r²SCAN+rVV10's -2.33, so it may miss an oxide. The precursor's carbon has no sink in the model's main runs, so any that stays shuts the face, and limits the growth by assumption. A lack of deposition by the precursor alone, or a window's upper end, is therefore no sign that it's stable. In the other limit, if its carbon can also become graphite with no barrier, which may be too easy, the precursor alone first goes on depositing at 200 °C in rev-vdW-DF2. Only bare C atoms and chains become graphite, so any other fragments can jam the face, and delay that by over 100 K. CoO leaves as fast as its vapour pressure in the model allows at 650 °C in RPBE. That rate is an upper bound, and the pressure can be several powers of ten off, so any etching, onset or end of growth there is unsure.", "rev-vdW-DF2": 548.0, "r²SCAN+rVV10": 648.0, "optB88-vdW": 598.0}, {"member": "O2 and then CH3OH", "note": "None up to 923 K in RPBE. With shared crowding, none. The cycles already deposit from 448 K in rev-vdW-DF2 (solid C) and 473 K in r²SCAN+rVV10 (solid C), and only the favouring of that solid keeps this from counting. How much of it would form wasn't calculated. At 300 °C rev-vdW-DF2 favours solid C after CoCp2, by 0.91 eV an atom; and Co3O4 after O2, by 0.73 eV an atom; and C after CH3OH, by 0.45 eV an atom. The model keeps such atoms on top, for another dose to remove, so a real film may be less pure, or that solid. With no Hubbard U, rev-vdW-DF2 forms CoO from its elements with a static energy of -1.58 eV, 32% less in size than r²SCAN+rVV10's -2.33, so it may miss an oxide. The precursor's carbon has no sink in the model's main runs, so any that stays shuts the face, and limits the growth by assumption. A lack of deposition by the precursor alone, or a window's upper end, is therefore no sign that it's stable. In the other limit, if its carbon can also become graphite with no barrier, which may be too easy, the precursor alone first goes on depositing at 200 °C in rev-vdW-DF2. Only bare C atoms and chains become graphite, so any other fragments can jam the face, and delay that by over 100 K. CoO leaves as fast as its vapour pressure in the model allows at 650 °C in RPBE. That rate is an upper bound, and the pressure can be several powers of ten off, so any etching, onset or end of growth there is unsure. Near or below the simulated amounts of C*, DFT's layers rebuild the face or react, so their saturation is unsure, and a real face may go on reacting.", "rev-vdW-DF2": 473.0, "r²SCAN+rVV10": 523.0, "optB88-vdW": 498.0}, {"member": "O2 and then H2", "note": "None up to 923 K in RPBE. With shared crowding, 573 K. The cycles already deposit from 448 K in rev-vdW-DF2 (solid C), 348 K in r²SCAN+rVV10 (solid Co3O4) and 473 K in optB88-vdW (solid C), and only the favouring of that solid keeps this from counting. How much of it would form wasn't calculated. At 300 °C rev-vdW-DF2 favours solid C after CoCp2, by 0.90 eV an atom; and Co3O4 after O2, by 0.73 eV an atom. The model keeps such atoms on top, for another dose to remove, so a real film may be less pure, or that solid. With no Hubbard U, rev-vdW-DF2 forms CoO from its elements with a static energy of -1.58 eV, 32% less in size than r²SCAN+rVV10's -2.33, so it may miss an oxide. The precursor's carbon has no sink in the model's main runs, so any that stays shuts the face, and limits the growth by assumption. A lack of deposition by the precursor alone, or a window's upper end, is therefore no sign that it's stable. In the other limit, if its carbon can also become graphite with no barrier, which may be too easy, the precursor alone first goes on depositing at 200 °C in rev-vdW-DF2. Only bare C atoms and chains become graphite, so any other fragments can jam the face, and delay that by over 100 K. CoO leaves as fast as its vapour pressure in the model allows at 650 °C in RPBE. That rate is an upper bound, and the pressure can be several powers of ten off, so any etching, onset or end of growth there is unsure. At 150 °C in rev-vdW-DF2; 175 °C in optB88-vdW the cycles don't settle, but swing, and their mean is given. Such swings need the model's uniform layer, and may not be real.", "rev-vdW-DF2": 473.0, "r²SCAN+rVV10": 423.0, "optB88-vdW": 498.0}, {"member": "O2 and then NH3", "note": "None up to 923 K in RPBE. With shared crowding, 623 K. The cycles already deposit from 498 K in rev-vdW-DF2 (solid Co3O4), 473 K in r²SCAN+rVV10 (solid C) and 498 K in optB88-vdW (solid Co3O4), and only the favouring of that solid keeps this from counting. How much of it would form wasn't calculated. At 350 °C rev-vdW-DF2 favours solid C after CoCp2, by 0.90 eV an atom; and Co3O4 after O2, by 0.69 eV an atom; and Co3O4 after NH3, by 0.47 eV an atom. The model keeps such atoms on top, for another dose to remove, so a real film may be less pure, or that solid. With no Hubbard U, rev-vdW-DF2 forms CoO from its elements with a static energy of -1.58 eV, 32% less in size than r²SCAN+rVV10's -2.33, so it may miss an oxide. The precursor's carbon has no sink in the model's main runs, so any that stays shuts the face, and limits the growth by assumption. A lack of deposition by the precursor alone, or a window's upper end, is therefore no sign that it's stable. In the other limit, if its carbon can also become graphite with no barrier, which may be too easy, the precursor alone first goes on depositing at 200 °C in rev-vdW-DF2. Only bare C atoms and chains become graphite, so any other fragments can jam the face, and delay that by over 100 K. CoO leaves as fast as its vapour pressure in the model allows at 650 °C in RPBE. That rate is an upper bound, and the pressure can be several powers of ten off, so any etching, onset or end of growth there is unsure. ", "rev-vdW-DF2": 548.0, "r²SCAN+rVV10": 648.0, "optB88-vdW": 598.0}, {"member": "O3", "note": "None up to 923 K in RPBE. With shared crowding, none. The cycles already deposit from 498 K in rev-vdW-DF2 (solid Co3O4), 498 K in r²SCAN+rVV10 (solid Co3O4) and 523 K in optB88-vdW (solid Co3O4), and only the favouring of that solid keeps this from counting. How much of it would form wasn't calculated. At 350 °C rev-vdW-DF2 favours solid C after CoCp2, by 0.90 eV an atom; and Co3O4 after O3, by 0.81 eV an atom. The model keeps such atoms on top, for another dose to remove, so a real film may be less pure, or that solid. With O2 or O3 alone, all 12 checked published processes of Co, Cu, Ni and W gave oxides, which can't grow in these cycles, so the growth of metallic Co is probably false. With no Hubbard U, rev-vdW-DF2 forms CoO from its elements with a static energy of -1.58 eV, 32% less in size than r²SCAN+rVV10's -2.33, so it may miss an oxide. The precursor's carbon has no sink in the model's main runs, so any that stays shuts the face, and limits the growth by assumption. A lack of deposition by the precursor alone, or a window's upper end, is therefore no sign that it's stable. In the other limit, if its carbon can also become graphite with no barrier, which may be too easy, the precursor alone first goes on depositing at 200 °C in rev-vdW-DF2. Only bare C atoms and chains become graphite, so any other fragments can jam the face, and delay that by over 100 K. CoO leaves as fast as its vapour pressure in the model allows at 650 °C in RPBE. That rate is an upper bound, and the pressure can be several powers of ten off, so any etching, onset or end of growth there is unsure.", "rev-vdW-DF2": 548.0, "r²SCAN+rVV10": 648.0, "optB88-vdW": 598.0}, {"member": "O3 and then H2", "note": "None up to 923 K in RPBE. With shared crowding, 573 K. The cycles already deposit from 348 K in r²SCAN+rVV10 (solid Co3O4) and 473 K in optB88-vdW (solid C), and only the favouring of that solid keeps this from counting. How much of it would form wasn't calculated. At 300 °C rev-vdW-DF2 favours solid C after CoCp2, by 0.90 eV an atom; and Co3O4 after O3, by 0.84 eV an atom. The model keeps such atoms on top, for another dose to remove, so a real film may be less pure, or that solid. With no Hubbard U, rev-vdW-DF2 forms CoO from its elements with a static energy of -1.58 eV, 32% less in size than r²SCAN+rVV10's -2.33, so it may miss an oxide. The precursor's carbon has no sink in the model's main runs, so any that stays shuts the face, and limits the growth by assumption. A lack of deposition by the precursor alone, or a window's upper end, is therefore no sign that it's stable. In the other limit, if its carbon can also become graphite with no barrier, which may be too easy, the precursor alone first goes on depositing at 200 °C in rev-vdW-DF2. Only bare C atoms and chains become graphite, so any other fragments can jam the face, and delay that by over 100 K. CoO leaves as fast as its vapour pressure in the model allows at 650 °C in RPBE. That rate is an upper bound, and the pressure can be several powers of ten off, so any etching, onset or end of growth there is unsure. At 150 °C in rev-vdW-DF2; 175 °C in optB88-vdW the cycles don't settle, but swing, and their mean is given. Such swings need the model's uniform layer, and may not be real.", "rev-vdW-DF2": 448.0, "r²SCAN+rVV10": 423.0, "optB88-vdW": 498.0}, {"member": "chd", "note": "None up to 923 K in rev-vdW-DF2, r²SCAN+rVV10, optB88-vdW and RPBE. The cycles already deposit from 323 K in rev-vdW-DF2 (solid C), 348 K in r²SCAN+rVV10 (solid C) and 323 K in optB88-vdW (solid C), and only the favouring of that solid keeps this from counting. How much of it would form wasn't calculated. The precursor's carbon has no sink in the model's main runs, so any that stays shuts the face, and limits the growth by assumption. A lack of deposition by the precursor alone, or a window's upper end, is therefore no sign that it's stable. In the other limit, if its carbon can also become graphite with no barrier, which may be too easy, the precursor alone first goes on depositing at 200 °C in rev-vdW-DF2. Only bare C atoms and chains become graphite, so any other fragments can jam the face, and delay that by over 100 K. At 100 °C in r²SCAN+rVV10 the cycles don't settle, but swing, and their mean is given. Such swings need the model's uniform layer, and may not be real. Near or below the simulated amounts of C*, DFT's layers rebuild the face or react, so their saturation is unsure, and a real face may go on reacting."}], "agreement": {"margin": 25.0, "all methods": {"on_each_member's_sign": {"agree": 15, "disagree": 0}, "on_each_pair's_order": {"agree": 30, "disagree": 28, "too_close_to_tell": 47}}, "r²SCAN+rVV10 against rev-vdW-DF2": {"on_each_member's_sign": {"agree": 15, "disagree": 0}, "on_each_pair's_order": {"agree": 40, "disagree": 28, "too_close_to_tell": 37}, "mean_difference": -1.67, "mean_absolute_difference_as_percent_of_the_mean_size": 18.8, "mean_absolute_difference_in_changes_between_members_as_percent_of_their_mean_size": 188.0}, "optB88-vdW against rev-vdW-DF2": {"on_each_member's_sign": {"agree": 15, "disagree": 0}, "on_each_pair's_order": {"agree": 42, "disagree": 0, "too_close_to_tell": 63}, "mean_difference": 30.0, "mean_absolute_difference_as_percent_of_the_mean_size": 7.1, "mean_absolute_difference_in_changes_between_members_as_percent_of_their_mean_size": 37.3}}}, {"quantity": "the width of the film's window of self-limited growth up to 400 °C, in K (25 for each temperature in it)", "methods_and_checks": ["Our own mean-field simulations of thermal ALD on one face of the film, every 25 °C from 50 to 650 °C, with rate constants from plane-wave DFT: rev-vdW-DF2's structures and vibrations, and each functional's single points. Doses are 10 Pa of the precursor for 2 s and 100 Pa of each co-reactant for 10 s. optB88-vdW is close kin to rev-vdW-DF2, and RPBE has no dispersion, which can give a molecule a false barrier to landing. The model has only the film's own surface and buries free carbon only where a quantity says so, so it can miss the decomposition that ends a real window. It assumes that by-products never return, so that an uphill cycle can run, that a dose of Si or B limits itself, and that just one layer of a compound film can react in a cycle, and mixes freely. It also assumes that H and a co-reactant's own species don't crowd the precursor's, though in DFT's layers they do. Many windows rest on that, so a note gives rev-vdW-DF2's value with shared crowding where it differs. Each cycle has its own list of steps, whose choice can change a carbon-bearing precursor's growth hundreds of times, and decide whether there is any. A full layer can jam, since a step's products need their whole size in it, which can give a false lack of growth. Growth can be very sensitive to those sizes: making one residue 7% smaller cut one cycle's a hundredfold, and giving fragments that differ only in H their own sizes, in place of one, moved some onsets by over 200 K, in several functionals alike. Growth counts as the film's where it's near its composition, the precursor doesn't go on depositing with its residues, and no one foreign solid stays favoured, with over one atom a nm² of its foreign elements on the face, through all the doses (in unlimited growth, the precursor's) of the last cycle, or of most of the last ones where they swing. One usually is after some dose, so a real film may be impure. Growth doesn't count as self-limited where a longer dose of the precursor, or of a co-reactant with Al or Zn, was found to raise the deposit steeply, to several layers. All four functionals put every checked deposition from a halide, a carbonyl or RuO4 too far uphill, by about half of its enthalpy's mean size, so a lack of growth, or etching, may be false even where they agree. This model missed our pass mark against published processes (70% of each outcome right, and temperatures within 50 K, better than guessing their median and 75% in order). So did an earlier version, whose cases guided its changes. It ran at its own doses, on flat faces, and is fitted to no case, but wasn't built blind to any. Growth counted, self-limited or not, at any temperature that the paper tried, unless one foreign solid stayed favoured. The figures are rev-vdW-DF2's. Its new cases are too few for a pass. Of 6 processes that grew the metal, it grew it in 3, but all of those are just old cases with one more dose. In 6 that grew an oxide or a nitride, it grew no metal, but nothing else either. For 7 precursors, its temperatures of decomposition were a mean 219 K from the published ones (42% of the absolute temperature; +162 K with its sign), or 120 K (23%; +40 K) if their carbon can become graphite, against 85 K for guessing their median. Many of the published ones are only upper bounds, and one is disputed. On the old cases, which are no test of the changes, it grew the metal in 19 of the 24 that did (RPBE in 4, and rev-vdW-DF2 in 2 if every adsorbate crowds every other), and wrongly in 3 of the 11 that didn't. It was off by 78 K (16%; +58 K) in 18 lowest reported temperatures of growth, against 47 K for guessing, and by 267 K (50%; +255 K) in 8 of decomposition, or 126 K (24%; +37 K) with graphite, against 86 K. Temperatures outside 50 to 650 °C count as those ends, and without graphite 9 of the 15 precursors didn't decompose below 650 °C. Most of the processes that grew the metal burn the ligands of Ru, Rh or Ir, and none confirms the model's growth from a chloride, or of a silicide or an aluminide. The model also missed our pass mark on published processes for Co, Cu, Ni, Pt, W and four nitrides, with no silicide or aluminide among them. They were listed beforehand, but the model was then changed after runs on closely related cycles, and a few weren't calculated. In rev-vdW-DF2 it grew the metal in 13 of 15 that did (7 if every adsorbate crowds every other, and 4 in RPBE), though two of those were only a Cu precursor's own decomposition. The count stayed at 13 until more of nitrogen's steps were added, which made it 14, but that came after these results had been seen, so the gain is no test. It grew the metal in just 2 of 12 more that had been set aside as poorer tests. It grew a conducting nitride in 2 of 10 that did, and only from 450 °C. Of 28 that gave an oxide, another nitride or nothing, it wrongly grew the conductor in 11 (4 with that crowding), and nothing in 14. With O₂ or O₃ as the only co-reactant, all 12 processes of Co, Cu, Ni and W really gave oxides, but it gave the metal in 7. It was off by a mean 122 K (23% of the absolute temperature; +89 K with its sign) in 11 lowest reported temperatures of growth, most of all on the nitrides, against 79 K for guessing their median. In 11 temperatures of decomposition, many only bounds and none on Cu or Ni, it was off by 264 K (51%; +264 K), or 135 K (26%; +84 K) with graphite, against 66 K. Those figures count as 650 °C the 2 that didn't grow below that, and the 7 that didn't decompose (1 with graphite)."], "members": [{"member": "(CH3)2NNH2", "note": "The precursor's carbon has no sink in the model's main runs, so any that stays shuts the face, and limits the growth by assumption. A lack of deposition by the precursor alone, or a window's upper end, is therefore no sign that it's stable. In the other limit, if its carbon can also become graphite with no barrier, which may be too easy, the precursor alone first goes on depositing at 200 °C in rev-vdW-DF2. Only bare C atoms and chains become graphite, so any other fragments can jam the face, and delay that by over 100 K. Near or below the simulated amounts of C*, DFT's layers rebuild the face or react, so their saturation is unsure, and a real face may go on reacting.", "rev-vdW-DF2": 0.0, "r²SCAN+rVV10": 0.0, "optB88-vdW": 0.0, "RPBE": 0.0}, {"member": "(CH3)3CNH2", "note": "The precursor's carbon has no sink in the model's main runs, so any that stays shuts the face, and limits the growth by assumption. A lack of deposition by the precursor alone, or a window's upper end, is therefore no sign that it's stable. In the other limit, if its carbon can also become graphite with no barrier, which may be too easy, the precursor alone first goes on depositing at 200 °C in rev-vdW-DF2. Only bare C atoms and chains become graphite, so any other fragments can jam the face, and delay that by over 100 K. Near or below the simulated amounts of C*, DFT's layers rebuild the face or react, so their saturation is unsure, and a real face may go on reacting.", "rev-vdW-DF2": 0.0, "r²SCAN+rVV10": 0.0, "optB88-vdW": 0.0, "RPBE": 0.0}, {"member": "CH3CH(CH3)OH", "note": "With no Hubbard U, rev-vdW-DF2 forms CoO from its elements with a static energy of -1.58 eV, 32% less in size than r²SCAN+rVV10's -2.33, so it may miss an oxide. The precursor's carbon has no sink in the model's main runs, so any that stays shuts the face, and limits the growth by assumption. A lack of deposition by the precursor alone, or a window's upper end, is therefore no sign that it's stable. In the other limit, if its carbon can also become graphite with no barrier, which may be too easy, the precursor alone first goes on depositing at 200 °C in rev-vdW-DF2. Only bare C atoms and chains become graphite, so any other fragments can jam the face, and delay that by over 100 K. Near or below the simulated amounts of C*, DFT's layers rebuild the face or react, so their saturation is unsure, and a real face may go on reacting.", "rev-vdW-DF2": 0.0, "r²SCAN+rVV10": 0.0, "optB88-vdW": 0.0, "RPBE": 0.0}, {"member": "CH3CH2I and then H2", "note": "With shared crowding, 125 K. The precursor's own deposition leaves 0 K of rev-vdW-DF2's window if its carbon can also become graphite with no barrier. At 375 °C rev-vdW-DF2 favours solid C after CoCp2, by 1.12 eV an atom; and C after CH3CH2I, by 1.17 eV an atom. The model keeps such atoms on top, for another dose to remove, so a real film may be less pure, or that solid. The precursor's carbon has no sink in the model's main runs, so any that stays shuts the face, and limits the growth by assumption. A lack of deposition by the precursor alone, or a window's upper end, is therefore no sign that it's stable. In the other limit, if its carbon can also become graphite with no barrier, which may be too easy, the precursor alone first goes on depositing at 200 °C in rev-vdW-DF2. Only bare C atoms and chains become graphite, so any other fragments can jam the face, and delay that by over 100 K. Up to 400 °C the film is etched as CoI2 in only some functionals (375 to 400 °C in RPBE), so that may be their error. Near or below the simulated amounts of C*, DFT's layers rebuild the face or react, so their saturation is unsure, and a real face may go on reacting.", "rev-vdW-DF2": 100.0, "r²SCAN+rVV10": 200.0, "optB88-vdW": 75.0, "RPBE": 0.0}, {"member": "CH3CH2OH", "note": "With no Hubbard U, rev-vdW-DF2 forms CoO from its elements with a static energy of -1.58 eV, 32% less in size than r²SCAN+rVV10's -2.33, so it may miss an oxide. The precursor's carbon has no sink in the model's main runs, so any that stays shuts the face, and limits the growth by assumption. A lack of deposition by the precursor alone, or a window's upper end, is therefore no sign that it's stable. In the other limit, if its carbon can also become graphite with no barrier, which may be too easy, the precursor alone first goes on depositing at 200 °C in rev-vdW-DF2. Only bare C atoms and chains become graphite, so any other fragments can jam the face, and delay that by over 100 K. Near or below the simulated amounts of C*, DFT's layers rebuild the face or react, so their saturation is unsure, and a real face may go on reacting.", "rev-vdW-DF2": 0.0, "r²SCAN+rVV10": 0.0, "optB88-vdW": 0.0, "RPBE": 0.0}, {"member": "CH3OH", "note": "With no Hubbard U, rev-vdW-DF2 forms CoO from its elements with a static energy of -1.58 eV, 32% less in size than r²SCAN+rVV10's -2.33, so it may miss an oxide. The precursor's carbon has no sink in the model's main runs, so any that stays shuts the face, and limits the growth by assumption. A lack of deposition by the precursor alone, or a window's upper end, is therefore no sign that it's stable. In the other limit, if its carbon can also become graphite with no barrier, which may be too easy, the precursor alone first goes on depositing at 200 °C in rev-vdW-DF2. Only bare C atoms and chains become graphite, so any other fragments can jam the face, and delay that by over 100 K. Near or below the simulated amounts of C*, DFT's layers rebuild the face or react, so their saturation is unsure, and a real face may go on reacting.", "rev-vdW-DF2": 0.0, "r²SCAN+rVV10": 0.0, "optB88-vdW": 0.0, "RPBE": 0.0}, {"member": "H2", "note": "With shared crowding, 125 K. The precursor's own deposition leaves 0 K of rev-vdW-DF2's window if its carbon can also become graphite with no barrier. At 375 °C rev-vdW-DF2 favours solid C after CoCp2, by 1.12 eV an atom. The model keeps such atoms on top, for another dose to remove, so a real film may be less pure, or that solid. The precursor's carbon has no sink in the model's main runs, so any that stays shuts the face, and limits the growth by assumption. A lack of deposition by the precursor alone, or a window's upper end, is therefore no sign that it's stable. In the other limit, if its carbon can also become graphite with no barrier, which may be too easy, the precursor alone first goes on depositing at 200 °C in rev-vdW-DF2. Only bare C atoms and chains become graphite, so any other fragments can jam the face, and delay that by over 100 K. Near or below the simulated amounts of C*, DFT's layers rebuild the face or react, so their saturation is unsure, and a real face may go on reacting.", "rev-vdW-DF2": 100.0, "r²SCAN+rVV10": 200.0, "optB88-vdW": 75.0, "RPBE": 0.0}, {"member": "H2O", "note": "With shared crowding, 0 K. The precursor's own deposition leaves 0 K of rev-vdW-DF2's window if its carbon can also become graphite with no barrier. At 350 °C rev-vdW-DF2 favours solid C after CoCp2, by 0.90 eV an atom; and Co3O4 after H2O, by 0.29 eV an atom. The model keeps such atoms on top, for another dose to remove, so a real film may be less pure, or that solid. With no Hubbard U, rev-vdW-DF2 forms CoO from its elements with a static energy of -1.58 eV, 32% less in size than r²SCAN+rVV10's -2.33, so it may miss an oxide. The precursor's carbon has no sink in the model's main runs, so any that stays shuts the face, and limits the growth by assumption. A lack of deposition by the precursor alone, or a window's upper end, is therefore no sign that it's stable. In the other limit, if its carbon can also become graphite with no barrier, which may be too easy, the precursor alone first goes on depositing at 200 °C in rev-vdW-DF2. Only bare C atoms and chains become graphite, so any other fragments can jam the face, and delay that by over 100 K.", "rev-vdW-DF2": 150.0, "r²SCAN+rVV10": 50.0, "optB88-vdW": 100.0, "RPBE": 0.0}, {"member": "H2O2", "note": "With shared crowding, 0 K. The precursor's own deposition leaves 0 K of rev-vdW-DF2's window if its carbon can also become graphite with no barrier. At 350 °C rev-vdW-DF2 favours solid C after CoCp2, by 0.90 eV an atom; and Co3O4 after H2O2, by 0.19 eV an atom. The model keeps such atoms on top, for another dose to remove, so a real film may be less pure, or that solid. With no Hubbard U, rev-vdW-DF2 forms CoO from its elements with a static energy of -1.58 eV, 32% less in size than r²SCAN+rVV10's -2.33, so it may miss an oxide. The precursor's carbon has no sink in the model's main runs, so any that stays shuts the face, and limits the growth by assumption. A lack of deposition by the precursor alone, or a window's upper end, is therefore no sign that it's stable. In the other limit, if its carbon can also become graphite with no barrier, which may be too easy, the precursor alone first goes on depositing at 200 °C in rev-vdW-DF2. Only bare C atoms and chains become graphite, so any other fragments can jam the face, and delay that by over 100 K.", "rev-vdW-DF2": 150.0, "r²SCAN+rVV10": 50.0, "optB88-vdW": 100.0, "RPBE": 0.0}, {"member": "HCHO", "note": "With no Hubbard U, rev-vdW-DF2 forms CoO from its elements with a static energy of -1.58 eV, 32% less in size than r²SCAN+rVV10's -2.33, so it may miss an oxide. The precursor's carbon has no sink in the model's main runs, so any that stays shuts the face, and limits the growth by assumption. A lack of deposition by the precursor alone, or a window's upper end, is therefore no sign that it's stable. In the other limit, if its carbon can also become graphite with no barrier, which may be too easy, the precursor alone first goes on depositing at 200 °C in rev-vdW-DF2. Only bare C atoms and chains become graphite, so any other fragments can jam the face, and delay that by over 100 K. Near or below the simulated amounts of C*, DFT's layers rebuild the face or react, so their saturation is unsure, and a real face may go on reacting.", "rev-vdW-DF2": 0.0, "r²SCAN+rVV10": 0.0, "optB88-vdW": 0.0, "RPBE": 0.0}, {"member": "HCOOH", "note": "With shared crowding, 0 K. The precursor's own deposition leaves 0 K of rev-vdW-DF2's window if its carbon can also become graphite with no barrier. At 375 °C rev-vdW-DF2 favours solid C after CoCp2, by 1.08 eV an atom. The model keeps such atoms on top, for another dose to remove, so a real film may be less pure, or that solid. With no Hubbard U, rev-vdW-DF2 forms CoO from its elements with a static energy of -1.58 eV, 32% less in size than r²SCAN+rVV10's -2.33, so it may miss an oxide. The precursor's carbon has no sink in the model's main runs, so any that stays shuts the face, and limits the growth by assumption. A lack of deposition by the precursor alone, or a window's upper end, is therefore no sign that it's stable. In the other limit, if its carbon can also become graphite with no barrier, which may be too easy, the precursor alone first goes on depositing at 200 °C in rev-vdW-DF2. Only bare C atoms and chains become graphite, so any other fragments can jam the face, and delay that by over 100 K. At 325 °C in optB88-vdW the cycles don't settle, but swing, and their mean is given. Such swings need the model's uniform layer, and may not be real. Near or below the simulated amounts of C*, DFT's layers rebuild the face or react, so their saturation is unsure, and a real face may go on reacting.", "rev-vdW-DF2": 100.0, "r²SCAN+rVV10": 0.0, "optB88-vdW": 75.0, "RPBE": 0.0}, {"member": "HI and then H2", "note": "With shared crowding, 75 K. The precursor's own deposition leaves 0 K of rev-vdW-DF2's window if its carbon can also become graphite with no barrier. At 375 °C rev-vdW-DF2 favours solid C after CoCp2, by 1.12 eV an atom; and C after HI, by 0.79 eV an atom. The model keeps such atoms on top, for another dose to remove, so a real film may be less pure, or that solid. The precursor's carbon has no sink in the model's main runs, so any that stays shuts the face, and limits the growth by assumption. A lack of deposition by the precursor alone, or a window's upper end, is therefore no sign that it's stable. In the other limit, if its carbon can also become graphite with no barrier, which may be too easy, the precursor alone first goes on depositing at 200 °C in rev-vdW-DF2. Only bare C atoms and chains become graphite, so any other fragments can jam the face, and delay that by over 100 K. Up to 400 °C the film is etched as CoI2 in only some functionals (350 to 400 °C in r²SCAN+rVV10; 250 to 400 °C in RPBE), so that may be their error. Near or below the simulated amounts of C*, DFT's layers rebuild the face or react, so their saturation is unsure, and a real face may go on reacting.", "rev-vdW-DF2": 100.0, "r²SCAN+rVV10": 125.0, "optB88-vdW": 75.0, "RPBE": 0.0}, {"member": "N2O", "note": "With shared crowding, 0 K. The precursor's own deposition leaves 0 K of rev-vdW-DF2's window if its carbon can also become graphite with no barrier. At 350 °C rev-vdW-DF2 favours solid C after CoCp2, by 0.90 eV an atom; and Co3O4 after N2O, by 0.19 eV an atom. The model keeps such atoms on top, for another dose to remove, so a real film may be less pure, or that solid. With no Hubbard U, rev-vdW-DF2 forms CoO from its elements with a static energy of -1.58 eV, 32% less in size than r²SCAN+rVV10's -2.33, so it may miss an oxide. The precursor's carbon has no sink in the model's main runs, so any that stays shuts the face, and limits the growth by assumption. A lack of deposition by the precursor alone, or a window's upper end, is therefore no sign that it's stable. In the other limit, if its carbon can also become graphite with no barrier, which may be too easy, the precursor alone first goes on depositing at 200 °C in rev-vdW-DF2. Only bare C atoms and chains become graphite, so any other fragments can jam the face, and delay that by over 100 K. Near or below the simulated amounts of C*, DFT's layers rebuild the face or react, so their saturation is unsure, and a real face may go on reacting.", "rev-vdW-DF2": 150.0, "r²SCAN+rVV10": 50.0, "optB88-vdW": 100.0, "RPBE": 0.0}, {"member": "NH3", "note": "The precursor's carbon has no sink in the model's main runs, so any that stays shuts the face, and limits the growth by assumption. A lack of deposition by the precursor alone, or a window's upper end, is therefore no sign that it's stable. In the other limit, if its carbon can also become graphite with no barrier, which may be too easy, the precursor alone first goes on depositing at 200 °C in rev-vdW-DF2. Only bare C atoms and chains become graphite, so any other fragments can jam the face, and delay that by over 100 K. Near or below the simulated amounts of C*, DFT's layers rebuild the face or react, so their saturation is unsure, and a real face may go on reacting.", "rev-vdW-DF2": 0.0, "r²SCAN+rVV10": 0.0, "optB88-vdW": 50.0, "RPBE": 0.0}, {"member": "NH3 and then H2", "note": "With shared crowding, 125 K. The precursor's own deposition leaves 0 K of rev-vdW-DF2's window if its carbon can also become graphite with no barrier. At 375 °C rev-vdW-DF2 favours solid C after CoCp2, by 1.12 eV an atom; and C after NH3, by 0.12 eV an atom. The model keeps such atoms on top, for another dose to remove, so a real film may be less pure, or that solid. The precursor's carbon has no sink in the model's main runs, so any that stays shuts the face, and limits the growth by assumption. A lack of deposition by the precursor alone, or a window's upper end, is therefore no sign that it's stable. In the other limit, if its carbon can also become graphite with no barrier, which may be too easy, the precursor alone first goes on depositing at 200 °C in rev-vdW-DF2. Only bare C atoms and chains become graphite, so any other fragments can jam the face, and delay that by over 100 K. Near or below the simulated amounts of C*, DFT's layers rebuild the face or react, so their saturation is unsure, and a real face may go on reacting.", "rev-vdW-DF2": 100.0, "r²SCAN+rVV10": 200.0, "optB88-vdW": 75.0, "RPBE": 0.0}, {"member": "O2", "note": "With shared crowding, 0 K. The precursor's own deposition leaves 0 K of rev-vdW-DF2's window if its carbon can also become graphite with no barrier. At 350 °C rev-vdW-DF2 favours solid C after CoCp2, by 0.90 eV an atom; and Co3O4 after O2, by 0.69 eV an atom. The model keeps such atoms on top, for another dose to remove, so a real film may be less pure, or that solid. With O2 or O3 alone, all 12 checked published processes of Co, Cu, Ni and W gave oxides, which can't grow in these cycles, so the growth of metallic Co is probably false. With no Hubbard U, rev-vdW-DF2 forms CoO from its elements with a static energy of -1.58 eV, 32% less in size than r²SCAN+rVV10's -2.33, so it may miss an oxide. The precursor's carbon has no sink in the model's main runs, so any that stays shuts the face, and limits the growth by assumption. A lack of deposition by the precursor alone, or a window's upper end, is therefore no sign that it's stable. In the other limit, if its carbon can also become graphite with no barrier, which may be too easy, the precursor alone first goes on depositing at 200 °C in rev-vdW-DF2. Only bare C atoms and chains become graphite, so any other fragments can jam the face, and delay that by over 100 K. CoO leaves as fast as its vapour pressure in the model allows at 650 °C in RPBE. That rate is an upper bound, and the pressure can be several powers of ten off, so any etching, onset or end of growth there is unsure.", "rev-vdW-DF2": 150.0, "r²SCAN+rVV10": 50.0, "optB88-vdW": 100.0, "RPBE": 0.0}, {"member": "O2 and then CH3OH", "note": "With shared crowding, 0 K. The precursor's own deposition leaves 0 K of rev-vdW-DF2's window if its carbon can also become graphite with no barrier. At 300 °C rev-vdW-DF2 favours solid C after CoCp2, by 0.91 eV an atom; and Co3O4 after O2, by 0.73 eV an atom; and C after CH3OH, by 0.45 eV an atom. The model keeps such atoms on top, for another dose to remove, so a real film may be less pure, or that solid. With no Hubbard U, rev-vdW-DF2 forms CoO from its elements with a static energy of -1.58 eV, 32% less in size than r²SCAN+rVV10's -2.33, so it may miss an oxide. The precursor's carbon has no sink in the model's main runs, so any that stays shuts the face, and limits the growth by assumption. A lack of deposition by the precursor alone, or a window's upper end, is therefore no sign that it's stable. In the other limit, if its carbon can also become graphite with no barrier, which may be too easy, the precursor alone first goes on depositing at 200 °C in rev-vdW-DF2. Only bare C atoms and chains become graphite, so any other fragments can jam the face, and delay that by over 100 K. CoO leaves as fast as its vapour pressure in the model allows at 650 °C in RPBE. That rate is an upper bound, and the pressure can be several powers of ten off, so any etching, onset or end of growth there is unsure. Near or below the simulated amounts of C*, DFT's layers rebuild the face or react, so their saturation is unsure, and a real face may go on reacting.", "rev-vdW-DF2": 225.0, "r²SCAN+rVV10": 175.0, "optB88-vdW": 200.0, "RPBE": 0.0}, {"member": "O2 and then H2", "note": "With shared crowding, 125 K. The precursor's own deposition leaves 0 K of rev-vdW-DF2's window if its carbon can also become graphite with no barrier. At 300 °C rev-vdW-DF2 favours solid C after CoCp2, by 0.90 eV an atom; and Co3O4 after O2, by 0.73 eV an atom. The model keeps such atoms on top, for another dose to remove, so a real film may be less pure, or that solid. With no Hubbard U, rev-vdW-DF2 forms CoO from its elements with a static energy of -1.58 eV, 32% less in size than r²SCAN+rVV10's -2.33, so it may miss an oxide. The precursor's carbon has no sink in the model's main runs, so any that stays shuts the face, and limits the growth by assumption. A lack of deposition by the precursor alone, or a window's upper end, is therefore no sign that it's stable. In the other limit, if its carbon can also become graphite with no barrier, which may be too easy, the precursor alone first goes on depositing at 200 °C in rev-vdW-DF2. Only bare C atoms and chains become graphite, so any other fragments can jam the face, and delay that by over 100 K. CoO leaves as fast as its vapour pressure in the model allows at 650 °C in RPBE. That rate is an upper bound, and the pressure can be several powers of ten off, so any etching, onset or end of growth there is unsure. At 150 °C in rev-vdW-DF2; 175 °C in optB88-vdW the cycles don't settle, but swing, and their mean is given. Such swings need the model's uniform layer, and may not be real.", "rev-vdW-DF2": 225.0, "r²SCAN+rVV10": 250.0, "optB88-vdW": 200.0, "RPBE": 0.0}, {"member": "O2 and then NH3", "note": "With shared crowding, 50 K. The precursor's own deposition leaves 0 K of rev-vdW-DF2's window if its carbon can also become graphite with no barrier. At 350 °C rev-vdW-DF2 favours solid C after CoCp2, by 0.90 eV an atom; and Co3O4 after O2, by 0.69 eV an atom; and Co3O4 after NH3, by 0.47 eV an atom. The model keeps such atoms on top, for another dose to remove, so a real film may be less pure, or that solid. With no Hubbard U, rev-vdW-DF2 forms CoO from its elements with a static energy of -1.58 eV, 32% less in size than r²SCAN+rVV10's -2.33, so it may miss an oxide. The precursor's carbon has no sink in the model's main runs, so any that stays shuts the face, and limits the growth by assumption. A lack of deposition by the precursor alone, or a window's upper end, is therefore no sign that it's stable. In the other limit, if its carbon can also become graphite with no barrier, which may be too easy, the precursor alone first goes on depositing at 200 °C in rev-vdW-DF2. Only bare C atoms and chains become graphite, so any other fragments can jam the face, and delay that by over 100 K. CoO leaves as fast as its vapour pressure in the model allows at 650 °C in RPBE. That rate is an upper bound, and the pressure can be several powers of ten off, so any etching, onset or end of growth there is unsure. ", "rev-vdW-DF2": 150.0, "r²SCAN+rVV10": 50.0, "optB88-vdW": 100.0, "RPBE": 0.0}, {"member": "O3", "note": "With shared crowding, 0 K. The precursor's own deposition leaves 0 K of rev-vdW-DF2's window if its carbon can also become graphite with no barrier. At 350 °C rev-vdW-DF2 favours solid C after CoCp2, by 0.90 eV an atom; and Co3O4 after O3, by 0.81 eV an atom. The model keeps such atoms on top, for another dose to remove, so a real film may be less pure, or that solid. With O2 or O3 alone, all 12 checked published processes of Co, Cu, Ni and W gave oxides, which can't grow in these cycles, so the growth of metallic Co is probably false. With no Hubbard U, rev-vdW-DF2 forms CoO from its elements with a static energy of -1.58 eV, 32% less in size than r²SCAN+rVV10's -2.33, so it may miss an oxide. The precursor's carbon has no sink in the model's main runs, so any that stays shuts the face, and limits the growth by assumption. A lack of deposition by the precursor alone, or a window's upper end, is therefore no sign that it's stable. In the other limit, if its carbon can also become graphite with no barrier, which may be too easy, the precursor alone first goes on depositing at 200 °C in rev-vdW-DF2. Only bare C atoms and chains become graphite, so any other fragments can jam the face, and delay that by over 100 K. CoO leaves as fast as its vapour pressure in the model allows at 650 °C in RPBE. That rate is an upper bound, and the pressure can be several powers of ten off, so any etching, onset or end of growth there is unsure.", "rev-vdW-DF2": 150.0, "r²SCAN+rVV10": 50.0, "optB88-vdW": 100.0, "RPBE": 0.0}, {"member": "O3 and then H2", "note": "With shared crowding, 125 K. The precursor's own deposition leaves 25 K of rev-vdW-DF2's window if its carbon can also become graphite with no barrier. At 300 °C rev-vdW-DF2 favours solid C after CoCp2, by 0.90 eV an atom; and Co3O4 after O3, by 0.84 eV an atom. The model keeps such atoms on top, for another dose to remove, so a real film may be less pure, or that solid. With no Hubbard U, rev-vdW-DF2 forms CoO from its elements with a static energy of -1.58 eV, 32% less in size than r²SCAN+rVV10's -2.33, so it may miss an oxide. The precursor's carbon has no sink in the model's main runs, so any that stays shuts the face, and limits the growth by assumption. A lack of deposition by the precursor alone, or a window's upper end, is therefore no sign that it's stable. In the other limit, if its carbon can also become graphite with no barrier, which may be too easy, the precursor alone first goes on depositing at 200 °C in rev-vdW-DF2. Only bare C atoms and chains become graphite, so any other fragments can jam the face, and delay that by over 100 K. CoO leaves as fast as its vapour pressure in the model allows at 650 °C in RPBE. That rate is an upper bound, and the pressure can be several powers of ten off, so any etching, onset or end of growth there is unsure. At 150 °C in rev-vdW-DF2; 175 °C in optB88-vdW the cycles don't settle, but swing, and their mean is given. Such swings need the model's uniform layer, and may not be real.", "rev-vdW-DF2": 250.0, "r²SCAN+rVV10": 250.0, "optB88-vdW": 200.0, "RPBE": 0.0}, {"member": "chd", "note": "The precursor's carbon has no sink in the model's main runs, so any that stays shuts the face, and limits the growth by assumption. A lack of deposition by the precursor alone, or a window's upper end, is therefore no sign that it's stable. In the other limit, if its carbon can also become graphite with no barrier, which may be too easy, the precursor alone first goes on depositing at 200 °C in rev-vdW-DF2. Only bare C atoms and chains become graphite, so any other fragments can jam the face, and delay that by over 100 K. At 100 °C in r²SCAN+rVV10 the cycles don't settle, but swing, and their mean is given. Such swings need the model's uniform layer, and may not be real. Near or below the simulated amounts of C*, DFT's layers rebuild the face or react, so their saturation is unsure, and a real face may go on reacting.", "rev-vdW-DF2": 0.0, "r²SCAN+rVV10": 0.0, "optB88-vdW": 0.0, "RPBE": 0.0}], "agreement": {"margin": 25.0, "all methods but RPBE": {"on_each_member's_sign": {"agree": 13, "disagree": 0, "too_close_to_tell": 9}, "on_each_pair's_order": {"agree": 130, "disagree": 24, "too_close_to_tell": 77}}, "all methods": {"on_each_member's_sign": {"agree": 0, "disagree": 0, "too_close_to_tell": 22}, "on_each_pair's_order": {"agree": 0, "disagree": 24, "too_close_to_tell": 207}}, "r²SCAN+rVV10 against rev-vdW-DF2": {"on_each_member's_sign": {"agree": 13, "disagree": 0, "too_close_to_tell": 9}, "on_each_pair's_order": {"agree": 140, "disagree": 24, "too_close_to_tell": 67}, "mean_difference": -18.2, "mean_absolute_difference_as_percent_of_the_mean_size": 52.4, "mean_absolute_difference_in_changes_between_members_as_percent_of_their_mean_size": 78.9}, "optB88-vdW against rev-vdW-DF2": {"on_each_member's_sign": {"agree": 14, "disagree": 0, "too_close_to_tell": 8}, "on_each_pair's_order": {"agree": 140, "disagree": 0, "too_close_to_tell": 91}, "mean_difference": -21.6, "mean_absolute_difference_as_percent_of_the_mean_size": 27.4, "mean_absolute_difference_in_changes_between_members_as_percent_of_their_mean_size": 29.6}, "RPBE against rev-vdW-DF2": {"on_each_member's_sign": {"agree": 0, "disagree": 0, "too_close_to_tell": 22}, "on_each_pair's_order": {"agree": 0, "disagree": 0, "too_close_to_tell": 231}, "mean_difference": -95.5, "mean_absolute_difference_as_percent_of_the_mean_size": 100.0, "mean_absolute_difference_in_changes_between_members_as_percent_of_their_mean_size": 100.0}}}]}